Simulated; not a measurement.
{"material": "Fd-3m ZnAl₂O₄(100) on Fm-3m NiO(100)", "family": "junctions of semiconductors and insulators", "design": {"substrate": "NiO", "film": "ZnAl2O4", "fit": 1}, "method": "One abrupt interface between two stoichiometric slabs in vacuum, at 0 K, with the film strained to the substrate. Indices are on the axes of each space group's standard setting. Each crystal was relaxed beforehand in r²SCAN+rVV10 in VASP. The learned potential PET-MAD ranked its faces and endings, and with D3 chose the arrangement, and but for magnetic metals and some other magnets set the film's thinning and inner displacements and each slab's far face, which DFT holds as they are. r²SCAN+rVV10 in our DFT code (PAW, 480 eV, dipole correction) relaxed up to 6 Å on each side of the interface, and the same atoms of each slab alone, for up to three pairs of endings. The values are those of the pair with the highest work of separation less the cost of its two cuts, which is the potential's less what the bare slabs gain in DFT. Band edges are those of the unstrained bulk crystals in HSE06, plus any spin–orbit shift from r²SCAN in VASP, lined up by the atoms' potentials in each slab's middle, and followed to the interface along any field there.", "check_against_measurements": {"summary": "The valence offsets were compared with published measurements on 103 pairs, whatever face was measured, and the conduction offsets on 40, many of them derived from measured gaps. They were 0.91 and 0.93 eV off (root mean square). Half of the valence offsets were within 0.38 eV, but 19 missed by over 1 eV, and the worst by 3.9 eV. Sorted afterwards, those with a face that is said to be made neutral by a partly filled plane, or with a warning of a field, did no better than predicting no change, and those with a gap of over 6 eV were about 1.2 eV off. The work and the dipole are unchecked. About a fifth of the library was added after this comparison: most of its magnets, ordered alloys and semimetals, every crystal of over 24 atoms, and those with Pr, Nd or a noble gas.", "properties": {"valence offset": {"bar": "missed, with a mean error in a change of 0.92 eV, against a bar of 0.35 and 1.76 for predicting no change", "least_change_taken_as_resolved": "0.95 eV"}, "conduction offset": {"bar": "missed, with a mean error in a change of 0.70 eV, against a bar of 0.35 and 1.42 for predicting no change", "least_change_taken_as_resolved": "0.95 eV"}}}, "known_limit": "Our DFT code often warns that a k-mesh, which is shifted off Γ, lacks the crystal's symmetry. For 107 bulk crystals with that warning, the HSE06 gaps were within 0.1 eV of VASP's. Its effect on the slabs is untested.", "warnings": ["HSE06 can miss a magnet's gap by over 1 eV. It makes those of iron(III)'s and chromium(III)'s oxides too wide, and those of manganese(II)'s compounds too narrow.", "Nothing tests how far the two crystals would react in time, or whether this interface could be grown. Other faces, endings or oxygen contents can give very different values."], "caution": "Some of these results are doubtful; see the notes after them.", "substrate": {"formula": "NiO", "space_group": "Fm-3m", "lattice_lengths_A": [4.149, 4.149, 4.149], "face": "(100)", "cells_in_the_ending": 1, "outer_planes_before_relaxing": "Ni₂O₂, Ni₂O₂ at 2.1 Å", "on_the_relaxed_bare_face": "each element's outermost atom lies at a depth of 0.0 Å for O and 0.0 Å for Ni", "space_group_note": "The group is that without the spins. The cell was relaxed in a magnetic order of lower symmetry.", "hse06_gap_eV": 4.63, "r2scan_rvv10_gap_without_spin_orbit_coupling_eV": 2.4, "spin_orbit_coupling_included": false, "bare_ionisation_energy_eV": 6.06, "bare_electron_affinity_eV": 1.43}, "film": {"formula": "ZnAl2O4", "space_group": "Fd-3m", "lattice_lengths_A": [8.061, 8.061, 8.061], "face": "(100)", "cells_in_the_ending": 1, "outer_planes_before_relaxing": "AlO₂, Zn at 1.1 Å, Al₂O₄ at 2.1 Å (the cut goes through a plane of Al₂O₄, and leaves it partly filled, with AlO₂)", "on_the_relaxed_bare_face": "each element's outermost atom lies at a depth of 0.0 Å for O, 0.5 Å for Al and 1.0 Å for Zn", "note": "The lattice lengths are the unstrained crystal's, and the bare levels the strained film's.", "hse06_gap_eV": 6.04, "r2scan_rvv10_gap_without_spin_orbit_coupling_eV": 4.76, "spin_orbit_coupling_included": true, "bare_ionisation_energy_eV": 10.02, "bare_electron_affinity_eV": 3.98}, "fit": "1 cell of ZnAl₂O₄(100) on 2 of NiO(100), with [01-1] along [01-1], in 34.4 Å² and 135 atoms; the film is strained by +3.0% and +2.9% in the plane and −2.9% along its normal", "values": {"valence_offset_eV": -2.81, "conduction_offset_eV": -1.4, "work_of_separation_J_per_m2": 1.69, "shortest_distance_across_A": 1.8, "interface_dipole_eV": 1.15, "alignment": "staggered (type II), with the lower conduction edge in ZnAl₂O₄ and the higher valence edge in NiO"}, "standard_errors": {}, "definitions": {"valence_offset_eV": "The film's valence edge less the substrate's.", "conduction_offset_eV": "The film's conduction edge less the substrate's.", "work_of_separation_J_per_m2": "The energy to part the interface into two relaxed slabs, with the film still strained.", "shortest_distance_across_A": "The shortest distance between an atom of the substrate and one of the film.", "interface_dipole_eV": "How far joining raises the film's levels against the substrate's, from where a common vacuum level puts them."}, "search": ["the learned potential PET-MAD, with D3's dispersion, relaxed 32 placings of 2 pairs of endings, and has a work of separation of 1.74 J/m² for this one", "NiO ends, before relaxing and in one cell of its face, in Ni₂O₂, Ni₂O₂ at 2.1 Å", "ZnAl₂O₄ ends, before relaxing and in one cell of its face, in AlO₂, Zn at 1.1 Å, Al₂O₄ at 2.1 Å (the cut goes through a plane of Al₂O₄, and leaves it partly filled, with AlO₂)", "the potential has no spin, and was given Mg in place of Ni"], "other_endings": ["in the same DFT with ZnAl₂O₄ ending in another arrangement of the same planes, which ranks 0.17 J/m² behind: valence offset −2.06 eV, conduction offset −0.64 eV, dipole +1.22 eV and work of separation 1.47 J/m², with a bare ionisation energy of 9.34 eV for ZnAl₂O₄ and Al–O nearest across (its joined cell's furthest atom, of Zn, moved 0.58 Å)"], "bonding": "shortest distance across 1.80 Å (Al–O, the film's atom first); contacts within 1.17 times their covalent radii and 0.7 Å of both atoms' shortest: Al–O 2.9 per nm² at 1.80 Å, O–Ni 5.8 per nm² at 2.00 Å", "magnetism": ["bulk NiO is antiferromagnetic, with 1.6 µB on Ni, which came lowest from 3 collinear starts in VASP's r²SCAN before it was relaxed, by 170 meV for each magnetic atom; longer and non-collinear orders weren't tried, and the real crystal's may differ", "in our DFT code's spheres, which differ from VASP's, its magnetic atoms nearest the interface have 1.5 to 1.6 µB on Ni, against 1.6 µB on Ni at the bare face; inside the slab they have 1.6 µB on Ni", "NiO's cells are counted as magnetic ones, and its slab's moments needn't cancel", "with spins started as in the bulk, the joined cell has 0.0 µB, and its parts 0.0"], "moments_of_the_structures_atoms_bohr_magnetons": [1.56, 0.06, -1.56, -0.06, 1.58, -0.03, -1.58, 0.03, 1.56, -0.0, -1.56, 0.0, 1.57, -0.0, -1.57, 0.0, 1.57, -0.0, -1.57, -0.0, 1.57, 0.0, -1.57, -0.0, 1.57, -0.01, -1.57, 0.01, 1.56, -0.01, -1.56, 0.01, 1.57, -0.06, -1.57, 0.06, 1.56, 0.06, -1.56, -0.06, 1.58, -0.03, -1.58, 0.03, 1.56, -0.0, -1.56, -0.0, 1.57, -0.0, -1.57, 0.0, 1.57, 0.0, -1.57, 0.0, 1.56, 0.0, -1.57, -0.0, 1.56, -0.01, -1.56, -0.03, 1.56, 0.04, -1.55, -0.04, 1.53, -0.02, -1.53, 0.06, 0.0, -0.0, 0.0, -0.0, -0.0, -0.0, -0.0, -0.0, 0.0, -0.0, 0.0, 0.0, 0.0, 0.0, -0.0, -0.0, -0.0, -0.0, -0.0, -0.0, -0.0, -0.0, -0.0, 0.0, -0.0, 0.0, 0.0, -0.0, 0.0, 0.0, 0.0, 0.0, 0.0, -0.0, -0.0, -0.0, -0.0, -0.0, -0.0, 0.0, 0.0, -0.0, 0.0, -0.0, -0.0, 0.0, 0.0, -0.0, 0.0, 0.0, 0.0, -0.0, -0.0, 0.0, 0.0, -0.0, 0.0, -0.0, -0.0, -0.0, -0.0, 0.04, -0.04], "structure": {"cell_A": [[0.0, 5.862, 0.0], [-5.873, 0.0, 0.0], [0.0, 0.0, 50.4]], "symbols": "Ni O Ni O Ni O Ni O Ni O Ni O Ni O Ni O Ni O Ni O Ni O Ni O Ni O Ni O Ni O Ni O Ni O Ni O Ni O Ni O Ni O Ni O Ni O Ni O Ni O Ni O Ni O Ni O Ni O Ni O Ni O Ni O Ni O Ni O Ni O Ni O O O Al Zn O O Al Al O O Zn O O Al Al O O Zn O O Al Al O O Zn O O Al Al O O Zn O O Al Al O O Zn O O Al Al O O Zn O O Al Al O O Zn O O Al Al O O Zn Al O O", "substrate_atoms": 72, "positions_from_the_learned_potential_A": [[-2.94, 5.84, 6.74], [-1.47, 1.44, 6.73], [-2.94, 2.91, 6.74], [-1.47, 4.37, 6.73], [-1.47, 1.44, 8.84], [-2.94, 2.91, 8.86], [-1.47, 4.37, 8.84], [-2.94, 5.84, 8.85], [-2.94, 2.91, 10.94], [-1.47, 4.37, 10.96], [-2.94, 5.84, 10.94], [-1.47, 1.44, 10.96], [-1.47, 4.37, 13.05], [-2.94, 5.84, 13.05], [-1.47, 1.44, 13.05], [-2.94, 2.91, 13.05], [-2.94, 5.84, 15.12], [-1.47, 1.45, 15.12], [-2.94, 2.91, 15.12], [-1.47, 4.38, 15.12], [-1.47, 1.45, 17.2], [-2.94, 2.92, 17.2], [-1.47, 4.38, 17.2], [-2.94, 5.85, 17.2], [-2.93, 2.92, 19.32], [-1.47, 4.38, 19.29], [-2.93, 5.84, 19.32], [-1.47, 1.45, 19.28], [-1.47, 4.38, 21.43], [-2.95, 0.0, 21.39], [-1.49, 1.45, 21.45], [-2.95, 2.9, 21.4], [-2.86, 5.77, 23.69], [-1.47, 1.45, 23.44], [-2.86, 3.0, 23.68], [-1.42, 4.38, 23.44], [-0.0, 5.84, 6.74], [-4.41, 1.44, 6.73], [-0.0, 2.91, 6.74], [-4.41, 4.37, 6.73], [-4.41, 1.44, 8.84], [-0.0, 2.91, 8.86], [-4.41, 4.37, 8.84], [-0.0, 5.84, 8.85], [-0.0, 2.91, 10.94], [-4.41, 4.37, 10.96], [-0.0, 5.84, 10.94], [-4.41, 1.44, 10.96], [-4.4, 4.37, 13.05], [-5.87, 5.84, 13.05], [-4.4, 1.44, 13.05], [-5.87, 2.91, 13.05], [-5.87, 5.84, 15.12], [-4.4, 1.45, 15.12], [-5.87, 2.91, 15.12], [-4.4, 4.38, 15.12], [-4.4, 1.45, 17.2], [-5.87, 2.92, 17.2], [-4.4, 4.38, 17.2], [-5.87, 5.85, 17.2], [-0.0, 2.92, 19.32], [-4.4, 4.38, 19.28], [-0.0, 5.85, 19.32], [-4.4, 1.45, 19.27], [-4.39, 4.38, 21.45], [-5.85, 0.01, 21.39], [-4.39, 1.45, 21.35], [-5.85, 2.89, 21.39], [-0.03, 5.82, 23.51], [-4.56, 1.45, 24.01], [-0.03, 2.94, 23.51], [-4.43, 4.38, 23.45], [-1.73, 5.21, 43.67], [-4.7, 4.14, 43.5], [-0.18, 5.0, 43.13], [-3.09, 4.44, 42.7], [-0.17, 2.59, 41.41], [-0.08, 0.17, 41.6], [-1.6, 1.44, 41.31], [-4.56, 1.5, 41.28], [-3.1, 0.23, 41.32], [-3.05, 2.7, 41.36], [-0.11, 4.28, 40.42], [-4.34, 1.46, 39.46], [-1.79, 1.42, 39.47], [-3.05, 2.93, 39.45], [-3.07, 5.84, 39.45], [-1.78, 4.38, 39.38], [-4.34, 4.38, 39.37], [-0.13, 1.45, 38.43], [-3.06, 5.66, 37.56], [-3.06, 3.11, 37.56], [-4.53, 4.38, 37.48], [-1.59, 4.38, 37.48], [-0.12, 3.11, 37.41], [-0.12, 5.65, 37.41], [-3.06, 1.45, 36.5], [-1.4, 4.38, 35.61], [-4.72, 4.38, 35.61], [-0.12, 5.85, 35.53], [-0.12, 2.92, 35.53], [-4.72, 1.45, 35.45], [-1.4, 1.45, 35.45], [-3.06, 4.38, 34.55], [-0.12, 2.72, 33.65], [-0.12, 0.18, 33.65], [-1.59, 1.45, 33.57], [-4.53, 1.45, 33.57], [-3.06, 0.18, 33.49], [-3.06, 2.72, 33.49], [-0.12, 4.38, 32.59], [-4.33, 1.45, 31.69], [-1.78, 1.45, 31.69], [-3.06, 2.92, 31.62], [-3.06, 5.85, 31.62], [-1.78, 4.38, 31.54], [-4.33, 4.38, 31.54], [-0.12, 1.45, 30.7], [-3.06, 5.67, 29.7], [-3.06, 3.1, 29.7], [-4.51, 4.38, 29.67], [-1.6, 4.38, 29.68], [-0.09, 3.11, 29.64], [-0.09, 5.66, 29.64], [-3.0, 1.45, 28.59], [-1.36, 4.38, 27.79], [-4.79, 4.38, 27.75], [-0.17, 0.02, 27.83], [-0.17, 2.89, 27.83], [-4.78, 1.45, 27.34], [-1.28, 1.45, 27.74], [-3.06, 4.38, 26.71], [-3.87, 1.45, 25.71], [-2.96, 0.03, 25.66], [-2.96, 2.88, 25.66]], "relaxed_positions_A": [[-2.94, 5.84, 6.74], [-1.47, 1.44, 6.73], [-2.94, 2.91, 6.74], [-1.47, 4.37, 6.73], [-1.47, 1.44, 8.84], [-2.94, 2.91, 8.86], [-1.47, 4.37, 8.84], [-2.94, 5.84, 8.85], [-2.94, 2.91, 10.94], [-1.47, 4.37, 10.96], [-2.94, 5.84, 10.94], [-1.47, 1.44, 10.96], [-1.47, 4.37, 13.05], [-2.94, 5.84, 13.05], [-1.47, 1.44, 13.05], [-2.94, 2.91, 13.05], [-2.94, 5.84, 15.12], [-1.47, 1.45, 15.12], [-2.94, 2.91, 15.12], [-1.47, 4.38, 15.12], [-1.47, 1.45, 17.2], [-2.94, 2.92, 17.2], [-1.47, 4.38, 17.2], [-2.94, 5.85, 17.2], [-2.94, 2.92, 19.3], [-1.47, 4.38, 19.29], [-2.94, 5.85, 19.3], [-1.47, 1.45, 19.28], [-1.48, 4.39, 21.36], [-2.96, 0.01, 21.4], [-1.48, 1.45, 21.39], [-2.96, 2.91, 21.4], [-2.9, 5.78, 23.55], [-1.47, 1.46, 23.39], [-2.9, 2.99, 23.55], [-1.43, 4.39, 23.35], [-0.0, 5.84, 6.74], [-4.41, 1.44, 6.73], [-0.0, 2.91, 6.74], [-4.41, 4.37, 6.73], [-4.41, 1.44, 8.84], [-0.0, 2.91, 8.86], [-4.41, 4.37, 8.84], [-0.0, 5.84, 8.85], [-0.0, 2.91, 10.94], [-4.41, 4.37, 10.96], [-0.0, 5.84, 10.94], [-4.41, 1.44, 10.96], [-4.4, 4.37, 13.05], [-5.87, 5.84, 13.05], [-4.4, 1.44, 13.05], [-5.87, 2.91, 13.05], [-5.87, 5.84, 15.12], [-4.4, 1.45, 15.12], [-5.87, 2.91, 15.12], [-4.4, 4.38, 15.12], [-4.4, 1.45, 17.2], [-5.87, 2.92, 17.2], [-4.4, 4.38, 17.2], [-5.87, 5.85, 17.2], [-0.0, 2.92, 19.29], [-4.41, 4.38, 19.28], [-0.0, 5.85, 19.29], [-4.4, 1.45, 19.29], [-4.41, 4.39, 21.4], [-5.85, 0.01, 21.38], [-4.4, 1.46, 21.35], [-5.85, 2.89, 21.37], [-0.05, 5.85, 23.44], [-4.6, 1.46, 23.96], [-0.04, 2.94, 23.44], [-4.45, 4.39, 23.42], [-1.72, 5.21, 43.6], [-4.7, 4.14, 43.42], [-0.18, 5.0, 43.06], [-3.08, 4.44, 42.63], [-0.16, 2.6, 41.34], [-0.07, 0.17, 41.53], [-1.59, 1.44, 41.24], [-4.55, 1.5, 41.21], [-3.09, 0.24, 41.25], [-3.04, 2.71, 41.29], [-0.1, 4.28, 40.35], [-4.33, 1.46, 39.39], [-1.78, 1.43, 39.4], [-3.04, 2.93, 39.38], [-3.07, 5.84, 39.38], [-1.77, 4.38, 39.3], [-4.33, 4.38, 39.3], [-0.12, 1.45, 38.35], [-3.05, 5.66, 37.49], [-3.05, 3.11, 37.49], [-4.52, 4.38, 37.41], [-1.58, 4.38, 37.41], [-0.12, 3.11, 37.33], [-0.12, 5.66, 37.33], [-3.05, 1.45, 36.43], [-1.39, 4.38, 35.54], [-4.71, 4.38, 35.53], [-0.11, 5.85, 35.46], [-0.11, 2.92, 35.46], [-4.71, 1.45, 35.38], [-1.39, 1.45, 35.38], [-3.05, 4.38, 34.48], [-0.12, 2.73, 33.58], [-0.11, 0.18, 33.58], [-1.58, 1.45, 33.5], [-4.52, 1.45, 33.5], [-3.05, 0.18, 33.42], [-3.05, 2.72, 33.42], [-0.11, 4.38, 32.52], [-4.33, 1.45, 31.62], [-1.78, 1.45, 31.62], [-3.05, 2.92, 31.54], [-3.05, 5.85, 31.54], [-1.78, 4.38, 31.47], [-4.33, 4.38, 31.47], [-0.12, 1.45, 30.61], [-3.06, 5.67, 29.64], [-3.06, 3.1, 29.64], [-4.5, 4.38, 29.59], [-1.59, 4.38, 29.6], [-0.08, 3.12, 29.57], [-0.08, 5.65, 29.58], [-3.01, 1.45, 28.48], [-1.36, 4.38, 27.73], [-4.77, 4.38, 27.68], [-0.16, 0.02, 27.75], [-0.16, 2.89, 27.75], [-4.75, 1.45, 27.26], [-1.26, 1.45, 27.71], [-3.06, 4.39, 26.57], [-3.84, 1.46, 25.59], [-2.91, 0.04, 25.55], [-2.9, 2.87, 25.55]], "largest_force_eV_per_A": 0.039}, "notes_on_the_results": {"warnings": ["ZnAl₂O₄'s bare levels, and so the dipole, are those of its partly filled plane, and may be far from a real surface's. So may the line-up, where the crystals hardly bond."]}, "run_times": ["structure search with the learned potential PET-MAD and D3 (135 atoms): 485 s on 16 vCPUs (AMD EPYC).", "r²SCAN+rVV10 potentials and edges of a bulk crystal in our DFT code, 2 runs (4 to 14 atoms): 7 s each on 16 vCPUs (AMD EPYC).", "HSE06 band edges of a bulk crystal in our DFT code, 2 runs (4 to 14 atoms): 9 s each on 16 vCPUs (AMD EPYC).", "r²SCAN+rVV10 relaxation of a slab in our DFT code, 5 runs (63 to 135 atoms): 62 to 2,908 s each on 16 vCPUs (Intel Xeon).", "r²SCAN+rVV10 single point of a slab in our DFT code, 5 runs (63 to 135 atoms): 23 to 395 s each on 16 vCPUs (Intel Xeon)."]}